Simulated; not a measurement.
{"material": "P-3m1 ZrS₂(0001) on P4₂/mnm NiF₂(100)", "family": "junctions of semiconductors and insulators", "design": {"substrate": "NiF2", "film": "ZrS2", "fit": 1}, "method": "One abrupt interface between two stoichiometric slabs in vacuum, at 0 K, with the film strained to the substrate. Indices are on the axes of each space group's standard setting. Each crystal was relaxed beforehand in r²SCAN+rVV10 in VASP. The learned potential PET-MAD ranked its faces and endings, and with D3 chose the arrangement, and but for magnetic metals and some other magnets set the film's thinning and inner displacements and each slab's far face, which DFT holds as they are. r²SCAN+rVV10 in our DFT code (PAW, 480 eV, dipole correction) relaxed up to 6 Å on each side of the interface, and the same atoms of each slab alone, for up to three pairs of endings. The values are those of the pair with the highest work of separation less the cost of its two cuts, which is the potential's less what the bare slabs gain in DFT. Band edges are those of the unstrained bulk crystals in HSE06, plus any spin–orbit shift from r²SCAN in VASP, lined up by the atoms' potentials in each slab's middle, and followed to the interface along any field there.", "check_against_measurements": {"summary": "The valence offsets were compared with published measurements on 103 pairs, whatever face was measured, and the conduction offsets on 40, many of them derived from measured gaps. They were 0.91 and 0.93 eV off (root mean square). Half of the valence offsets were within 0.38 eV, but 19 missed by over 1 eV, and the worst by 3.9 eV. Sorted afterwards, those with a face that is said to be made neutral by a partly filled plane, or with a warning of a field, did no better than predicting no change, and those with a gap of over 6 eV were about 1.2 eV off. The work and the dipole are unchecked. About a fifth of the library was added after this comparison: most of its magnets, ordered alloys and semimetals, every crystal of over 24 atoms, and those with Pr, Nd or a noble gas.", "properties": {"valence offset": {"bar": "missed, with a mean error in a change of 0.92 eV, against a bar of 0.35 and 1.76 for predicting no change", "least_change_taken_as_resolved": "0.95 eV"}, "conduction offset": {"bar": "missed, with a mean error in a change of 0.70 eV, against a bar of 0.35 and 1.42 for predicting no change", "least_change_taken_as_resolved": "0.95 eV"}}}, "warnings": ["HSE06 can miss a magnet's gap by over 1 eV. It makes those of iron(III)'s and chromium(III)'s oxides too wide, and those of manganese(II)'s compounds too narrow.", "Nothing tests how far the two crystals would react in time, or whether this interface could be grown. Other faces, endings or oxygen contents can give very different values."], "substrate": {"formula": "NiF2", "space_group": "P4_2/mnm", "lattice_lengths_A": [4.618, 4.618, 3.058], "face": "(100)", "cells_in_the_ending": 1, "outer_planes_before_relaxing": "F, Ni at 0.9 Å, F at 1.8 Å, F at 2.3 Å", "on_the_relaxed_bare_face": "each element's outermost atom lies at a depth of 0.0 Å for F and 1.0 Å for Ni", "space_group_note": "The group is that without the spins. The cell was relaxed in a magnetic order of lower symmetry.", "hse06_gap_eV": 5.99, "r2scan_rvv10_gap_without_spin_orbit_coupling_eV": 3.04, "spin_orbit_coupling_included": false, "bare_ionisation_energy_eV": 9.46, "bare_electron_affinity_eV": 3.47}, "film": {"formula": "ZrS2", "space_group": "P-3m1", "lattice_lengths_A": [3.678, 3.678, 5.856], "face": "(0001)", "cells_in_the_ending": 1, "outer_planes_before_relaxing": "S, Zr at 1.4 Å, S at 2.9 Å", "on_the_relaxed_bare_face": "each element's outermost atom lies at a depth of 0.0 Å for S and 1.5 Å for Zr", "note": "The lattice lengths are the unstrained crystal's, and the bare levels the strained film's.", "hse06_gap_eV": 1.67, "r2scan_rvv10_gap_without_spin_orbit_coupling_eV": 1.17, "spin_orbit_coupling_included": true, "bare_ionisation_energy_eV": 6.8, "bare_electron_affinity_eV": 5.13}, "fit": "5 cells of ZrS₂(0001) on 4 of NiF₂(100), with [1-100] along [001], in 56.5 Å² and 156 atoms; the film is strained by +0.5% and −4.0% in the plane and +1.9% along its normal", "values": {"valence_offset_eV": 2.19, "conduction_offset_eV": -2.13, "work_of_separation_J_per_m2": 0.26, "shortest_distance_across_A": 2.97, "interface_dipole_eV": -0.47, "alignment": "straddling (type I), with the lower conduction edge in ZrS₂ and the higher valence edge in ZrS₂"}, "standard_errors": {}, "definitions": {"valence_offset_eV": "The film's valence edge less the substrate's.", "conduction_offset_eV": "The film's conduction edge less the substrate's.", "work_of_separation_J_per_m2": "The energy to part the interface into two relaxed slabs, with the film still strained.", "shortest_distance_across_A": "The shortest distance between an atom of the substrate and one of the film.", "interface_dipole_eV": "How far joining raises the film's levels against the substrate's, from where a common vacuum level puts them."}, "search": ["the learned potential PET-MAD, with D3's dispersion, relaxed 32 placings, and has a work of separation of 0.24 J/m² for this one", "NiF₂ ends, before relaxing and in one cell of its face, in F, Ni at 0.9 Å, F at 1.8 Å, F at 2.3 Å", "ZrS₂ ends, before relaxing and in one cell of its face, in S, Zr at 1.4 Å, S at 2.9 Å", "the potential has no spin, and was given Mg in place of Ni"], "other_endings": [], "bonding": "shortest distance across 2.97 Å (S–F, the film's atom first); contacts within 1.17 times their covalent radii and 0.7 Å of both atoms' shortest: none", "magnetism": ["bulk NiF₂ is antiferromagnetic, with 1.7 µB on Ni, which came lowest from 7 collinear starts in VASP's r²SCAN before it was relaxed, by 14 meV for each magnetic atom; longer and non-collinear orders weren't tried, and the real crystal's may differ", "in our DFT code's spheres, which differ from VASP's, its magnetic atoms nearest the interface have 1.7 µB on Ni, against 1.7 µB on Ni at the bare face; inside the slab they have 1.7 µB on Ni", "NiF₂'s cells are counted as magnetic ones, and its slab's moments needn't cancel", "with spins started as in the bulk, the joined cell has 0.0 µB, and its parts 0.0"], "moments_of_the_structures_atoms_bohr_magnetons": [-0.09, -1.67, -0.02, 0.02, 1.69, 0.04, -0.04, -1.7, -0.04, 0.04, 1.7, 0.04, -0.04, -1.7, -0.04, 0.04, 1.7, 0.04, -0.04, -1.7, -0.02, 0.02, 1.67, 0.09, -0.09, -1.67, -0.02, 0.02, 1.69, 0.04, -0.04, -1.7, -0.04, 0.04, 1.7, 0.04, -0.04, -1.7, -0.04, 0.04, 1.7, 0.04, -0.04, -1.7, -0.02, 0.02, 1.67, 0.09, -0.09, -1.67, -0.02, 0.02, 1.69, 0.04, -0.04, -1.7, -0.04, 0.04, 1.7, 0.04, -0.04, -1.7, -0.04, 0.04, 1.7, 0.04, -0.04, -1.7, -0.02, 0.02, 1.67, 0.09, -0.09, -1.67, -0.02, 0.02, 1.69, 0.04, -0.04, -1.7, -0.04, 0.04, 1.7, 0.04, -0.04, -1.7, -0.04, 0.04, 1.7, 0.04, -0.04, -1.7, -0.02, 0.02, 1.67, 0.09, -0.0, 0.0, -0.0, -0.0, 0.0, 0.0, 0.0, 0.0, 0.0, 0.0, 0.0, 0.0, -0.0, 0.0, -0.0, -0.0, 0.0, 0.0, 0.0, 0.0, 0.0, 0.0, 0.0, 0.0, -0.0, 0.0, -0.0, -0.0, 0.0, -0.0, 0.0, 0.0, 0.0, 0.0, 0.0, 0.0, -0.0, 0.0, -0.0, -0.0, 0.0, 0.0, 0.0, 0.0, 0.0, 0.0, 0.0, 0.0, -0.0, 0.0, -0.0, -0.0, 0.0, 0.0, 0.0, 0.0, 0.0, 0.0, 0.0, 0.0], "structure": {"cell_A": [[-6.116, 0.0, 0.0], [-3.058, -9.237, 0.0], [0.0, 0.0, 56.0]], "symbols": "F Ni F F Ni F F Ni F F Ni F F Ni F F Ni F F Ni F F Ni F F Ni F F Ni F F Ni F F Ni F F Ni F F Ni F F Ni F F Ni F F Ni F F Ni F F Ni F F Ni F F Ni F F Ni F F Ni F F Ni F F Ni F F Ni F F Ni F F Ni F F Ni F F Ni F F Ni F F Ni F S Zr S S Zr S S Zr S S Zr S S Zr S S Zr S S Zr S S Zr S S Zr S S Zr S S Zr S S Zr S S Zr S S Zr S S Zr S S Zr S S Zr S S Zr S S Zr S S Zr S", "substrate_atoms": 96, "positions_from_the_learned_potential_A": [[-6.12, -2.96, 7.37], [-4.59, -2.37, 8.35], [-6.12, -1.3, 9.2], [-4.59, -3.67, 9.79], [-3.06, -9.24, 10.67], [-4.59, -0.92, 11.56], [-6.12, -3.22, 12.07], [-4.59, -2.31, 12.96], [-6.12, -1.4, 13.87], [-4.59, -3.71, 14.36], [-0.0, -0.0, 15.27], [-4.59, -0.91, 16.18], [-6.12, -3.22, 16.67], [-4.59, -2.31, 17.58], [-6.12, -1.4, 18.49], [-4.59, -3.71, 18.98], [0.0, 0.0, 19.89], [-4.59, -0.92, 20.77], [-6.12, -3.25, 21.3], [-4.59, -2.3, 22.18], [-6.12, -1.34, 23.02], [-4.59, -3.59, 23.67], [-6.12, -4.67, 24.49], [-4.58, -0.73, 25.38], [-3.06, -2.96, 7.37], [-1.53, -2.37, 8.35], [-3.06, -1.3, 9.2], [-1.53, -3.67, 9.79], [-6.12, -9.24, 10.67], [-1.53, -0.92, 11.56], [-3.06, -3.22, 12.07], [-1.53, -2.31, 12.96], [-3.06, -1.4, 13.87], [-1.53, -3.71, 14.36], [-3.06, -0.0, 15.27], [-1.53, -0.91, 16.18], [-3.06, -3.22, 16.67], [-1.53, -2.31, 17.58], [-3.06, -1.4, 18.49], [-1.53, -3.71, 18.98], [-3.06, 0.0, 19.89], [-1.53, -0.93, 20.77], [-3.06, -3.24, 21.3], [-1.53, -2.3, 22.18], [-3.06, -1.34, 23.02], [-1.53, -3.58, 23.68], [-3.06, -4.68, 24.47], [-1.54, -0.7, 25.41], [-6.12, -7.58, 7.37], [-4.59, -6.99, 8.35], [-6.12, -5.92, 9.2], [-4.59, -8.29, 9.79], [-6.12, -4.62, 10.67], [-4.59, -5.54, 11.56], [-6.12, -7.84, 12.07], [-4.59, -6.93, 12.96], [-6.12, -6.02, 13.87], [-4.59, -8.33, 14.36], [-6.12, -4.62, 15.27], [-4.59, -5.53, 16.18], [-6.12, -7.84, 16.67], [-4.59, -6.93, 17.58], [-6.12, -6.02, 18.49], [-4.59, -8.33, 18.98], [-6.12, -4.62, 19.89], [-4.59, -5.54, 20.76], [-6.12, -7.86, 21.3], [-4.59, -6.92, 22.17], [-6.11, -5.96, 23.02], [-4.59, -8.2, 23.66], [-3.06, -0.05, 24.48], [-4.59, -5.35, 25.41], [-3.06, -7.58, 7.37], [-7.65, -6.99, 8.35], [-3.06, -5.92, 9.2], [-7.65, -8.29, 9.79], [-3.06, -4.62, 10.67], [-7.65, -5.54, 11.56], [-3.06, -7.84, 12.07], [-7.64, -6.93, 12.96], [-3.06, -6.02, 13.87], [-7.64, -8.33, 14.36], [-3.06, -4.62, 15.27], [-7.64, -5.53, 16.18], [-3.06, -7.84, 16.67], [-7.64, -6.93, 17.58], [-3.06, -6.02, 18.49], [-7.64, -8.33, 18.98], [-3.06, -4.62, 19.89], [-7.64, -5.54, 20.76], [-3.06, -7.86, 21.3], [-7.64, -6.92, 22.18], [-3.06, -5.96, 23.02], [-7.65, -8.2, 23.66], [-6.12, -0.06, 24.48], [-7.65, -5.37, 25.38], [-4.91, -5.55, 48.63], [-3.92, -3.71, 47.16], [-5.98, -3.7, 45.69], [-4.99, -5.55, 42.75], [-3.98, -3.7, 41.27], [-6.04, -3.7, 39.8], [-4.99, -5.55, 36.78], [-3.98, -3.7, 35.3], [-6.04, -3.7, 33.83], [-5.06, -5.55, 30.9], [-4.05, -3.71, 29.44], [-6.11, -3.7, 27.94], [-7.97, -7.39, 48.63], [-6.98, -5.55, 47.16], [-2.92, -5.55, 45.69], [-8.04, -7.4, 42.75], [-7.04, -5.55, 41.27], [-2.98, -5.55, 39.8], [-8.04, -7.4, 36.78], [-7.04, -5.55, 35.3], [-2.98, -5.55, 33.83], [-8.1, -7.4, 30.89], [-7.11, -5.56, 29.41], [-3.07, -5.56, 28.0], [-4.91, -1.85, 48.63], [-3.92, -0.01, 47.16], [-5.98, -0.0, 45.69], [-4.99, -1.86, 42.75], [-3.98, -0.01, 41.27], [-6.04, -0.01, 39.8], [-4.99, -1.86, 36.78], [-3.98, -0.01, 35.3], [-6.04, -0.01, 33.83], [-5.05, -1.85, 30.89], [-4.04, -0.02, 29.42], [-3.06, -9.23, 27.98], [-1.86, -0.0, 48.63], [-3.92, -7.4, 47.16], [-5.98, -7.39, 45.69], [-1.93, -0.01, 42.75], [-3.98, -7.4, 41.27], [-6.04, -7.4, 39.8], [-1.93, -0.01, 36.78], [-3.98, -7.4, 35.3], [-6.04, -7.4, 33.83], [-2.0, -0.02, 30.9], [-4.05, -7.4, 29.45], [-6.11, -7.41, 27.94], [-1.86, -3.7, 48.63], [-0.86, -1.86, 47.16], [-2.92, -1.85, 45.69], [-1.93, -3.7, 42.75], [-0.93, -1.86, 41.27], [-2.98, -1.86, 39.8], [-1.93, -3.7, 36.78], [-0.93, -1.86, 35.3], [-2.98, -1.86, 33.83], [-1.98, -3.71, 30.89], [-0.99, -1.86, 29.42], [-3.06, -1.88, 27.96]], "relaxed_positions_A": [[-6.12, -2.96, 7.37], [-4.59, -2.37, 8.35], [-6.12, -1.3, 9.2], [-4.59, -3.67, 9.79], [-3.06, -9.24, 10.67], [-4.59, -0.92, 11.56], [-6.12, -3.22, 12.07], [-4.59, -2.31, 12.96], [-6.12, -1.4, 13.87], [-4.59, -3.71, 14.36], [0.0, 0.0, 15.27], [-4.59, -0.91, 16.18], [-6.12, -3.22, 16.67], [-4.59, -2.31, 17.58], [-6.12, -1.4, 18.49], [-4.59, -3.71, 18.98], [0.0, 0.0, 19.89], [-4.59, -0.94, 20.77], [-6.11, -3.26, 21.34], [-4.59, -2.3, 22.21], [-6.11, -1.32, 23.05], [-4.58, -3.59, 23.72], [-6.11, -4.64, 24.53], [-4.58, -0.85, 25.36], [-3.06, -2.96, 7.37], [-1.53, -2.37, 8.35], [-3.06, -1.3, 9.2], [-1.53, -3.67, 9.79], [-6.12, -9.24, 10.67], [-1.53, -0.92, 11.56], [-3.06, -3.22, 12.07], [-1.53, -2.31, 12.96], [-3.06, -1.4, 13.87], [-1.53, -3.71, 14.36], [-3.06, 0.0, 15.27], [-1.53, -0.91, 16.18], [-3.06, -3.22, 16.67], [-1.53, -2.31, 17.58], [-3.06, -1.4, 18.49], [-1.53, -3.71, 18.98], [-3.06, 0.0, 19.89], [-1.53, -0.94, 20.77], [-3.06, -3.26, 21.34], [-1.53, -2.3, 22.21], [-3.06, -1.32, 23.04], [-1.53, -3.59, 23.73], [-3.06, -4.65, 24.52], [-1.54, -0.85, 25.37], [-6.12, -7.58, 7.37], [-4.59, -6.99, 8.35], [-6.12, -5.92, 9.2], [-4.59, -8.29, 9.79], [-6.12, -4.62, 10.67], [-4.59, -5.54, 11.56], [-6.12, -7.84, 12.07], [-4.59, -6.93, 12.96], [-6.12, -6.02, 13.87], [-4.59, -8.33, 14.36], [-6.12, -4.62, 15.27], [-4.59, -5.53, 16.18], [-6.12, -7.84, 16.67], [-4.59, -6.93, 17.58], [-6.12, -6.02, 18.49], [-4.59, -8.33, 18.98], [-6.12, -4.62, 19.89], [-4.59, -5.57, 20.77], [-6.11, -7.88, 21.34], [-4.59, -6.92, 22.21], [-6.11, -5.93, 23.05], [-4.58, -8.21, 23.72], [-3.06, -0.03, 24.52], [-4.59, -5.47, 25.37], [-3.06, -7.58, 7.37], [-7.65, -6.99, 8.35], [-3.06, -5.92, 9.2], [-7.65, -8.29, 9.79], [-3.06, -4.62, 10.67], [-7.65, -5.54, 11.56], [-3.06, -7.84, 12.07], [-7.64, -6.93, 12.96], [-3.06, -6.02, 13.87], [-7.64, -8.33, 14.36], [-3.06, -4.62, 15.27], [-7.64, -5.53, 16.18], [-3.06, -7.84, 16.67], [-7.64, -6.93, 17.58], [-3.06, -6.02, 18.49], [-7.64, -8.33, 18.98], [-3.06, -4.62, 19.89], [-7.64, -5.56, 20.77], [-3.06, -7.88, 21.34], [-7.64, -6.92, 22.22], [-3.06, -5.94, 23.04], [-7.65, -8.21, 23.73], [-6.12, -0.04, 24.53], [-7.64, -5.46, 25.37], [-4.9, -5.55, 48.61], [-3.91, -3.71, 47.14], [-5.97, -3.7, 45.68], [-4.98, -5.56, 42.74], [-3.97, -3.71, 41.26], [-6.03, -3.71, 39.79], [-4.98, -5.56, 36.77], [-3.97, -3.71, 35.29], [-6.03, -3.71, 33.82], [-5.07, -5.55, 30.83], [-4.05, -3.71, 29.37], [-6.1, -3.7, 27.85], [-7.96, -7.4, 48.61], [-6.97, -5.56, 47.14], [-2.91, -5.55, 45.68], [-8.03, -7.4, 42.74], [-7.03, -5.55, 41.26], [-2.97, -5.56, 39.79], [-8.03, -7.4, 36.77], [-7.03, -5.55, 35.29], [-2.97, -5.56, 33.82], [-8.09, -7.4, 30.82], [-7.1, -5.56, 29.33], [-3.07, -5.56, 27.92], [-4.9, -1.86, 48.61], [-3.91, -0.01, 47.14], [-5.97, -0.01, 45.68], [-4.98, -1.86, 42.74], [-3.97, -0.01, 41.26], [-6.03, -0.01, 39.79], [-4.98, -1.86, 36.77], [-3.97, -0.01, 35.29], [-6.03, -0.01, 33.82], [-5.06, -1.86, 30.82], [-4.04, -0.02, 29.35], [-3.06, -9.23, 27.89], [-1.85, -0.01, 48.61], [-3.91, -7.4, 47.14], [-5.97, -7.4, 45.68], [-1.92, -0.01, 42.74], [-3.97, -7.4, 41.26], [-6.03, -7.4, 39.79], [-1.92, -0.01, 36.77], [-3.97, -7.4, 35.29], [-6.03, -7.4, 33.82], [-1.99, -0.02, 30.83], [-4.05, -7.4, 29.38], [-6.1, -7.41, 27.86], [-1.85, -3.7, 48.61], [-0.85, -1.86, 47.14], [-2.91, -1.85, 45.68], [-1.92, -3.71, 42.74], [-0.91, -1.86, 41.26], [-2.97, -1.86, 39.79], [-1.92, -3.71, 36.77], [-0.91, -1.86, 35.29], [-2.97, -1.86, 33.82], [-1.97, -3.71, 30.81], [-0.99, -1.86, 29.33], [-3.06, -1.88, 27.89]], "largest_force_eV_per_A": 0.06}, "run_times": ["structure search with the learned potential PET-MAD and D3 (156 atoms): 360 s on 16 vCPUs (AMD EPYC).", "r²SCAN+rVV10 potentials and edges of a bulk crystal in our DFT code, 2 runs (3 to 6 atoms): 6 to 11 s each on 16 vCPUs (AMD EPYC, Intel Xeon).", "HSE06 band edges of a bulk crystal in our DFT code, 2 runs (3 to 6 atoms): 8 to 16 s each on 16 vCPUs (AMD EPYC, Intel Xeon).", "r²SCAN+rVV10 relaxation of a slab in our DFT code, 3 runs (60 to 156 atoms): 30 to 2,343 s each on 16 vCPUs (AMD EPYC, Intel Xeon).", "r²SCAN+rVV10 single point of a slab in our DFT code, 3 runs (60 to 156 atoms): 22 to 404 s each on 16 vCPUs (AMD EPYC, Intel Xeon)."]}